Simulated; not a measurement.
{"series": "Paramagnetic pairs with N on a site of O in wurtzite ZnO, at the charge -1", "what_changes": "its partner (a small v is a vacancy)", "about": "These values are gathered from the members' own records, and the series may have further members that aren't given here. A pair of members is compared in the methods that have both. The methods disagree on it if two put it in opposite orders, each by more than any stated margin, and it's otherwise too close to tell if one is within that margin. Signs are counted likewise. A percentage is null where the mean size is within the margin. Agreement between methods doesn't show that they're right.", "quantities": [{"quantity": "the principal hyperfine coupling of ¹⁷O, for the shell and along the axis where it's largest in HSE06, in MHz", "methods_and_checks": ["These are calculated by DFT in VASP, in HSE06, a dielectric-dependent PBE0, r²SCAN and PBEsol, all at HSE06's static structure, with no spin–orbit coupling. Even in the hybrids, a small isotropic part can be off by tens of per cent or more for that reason, as each record's tests on radicals show. Each cell has one k-point. For the same spin density a coupling goes as 1/S. Against measured couplings, HSE06's median error in size was 7% for nuclei other than transition-metal guests' own, which passed our check, and 39% for those, which missed it: d³ and d⁵ ions were too small, and the d⁷ and d⁸ ions of Co, Ni and Cu too large."], "members": [{"member": "Ag_Zn, S = 1/2", "HSE06": -18.5, "DD-PBE0": -18.4, "r²SCAN": -20.8, "PBEsol": -19.1}, {"member": "Cu_Zn, S = 1/2", "note": "the PAW file's error in its metal's a is large", "HSE06": -20.6, "DD-PBE0": -20.8, "r²SCAN": -24.2, "PBEsol": -21.4}, {"member": "Li_Zn, S = 1/2", "HSE06": -20.0, "DD-PBE0": -20.1, "r²SCAN": -22.0, "PBEsol": -23.0}, {"member": "N_O, S = 1/2", "HSE06": -11.2, "DD-PBE0": -11.2, "r²SCAN": -13.1, "PBEsol": -12.7}, {"member": "Na_Zn, S = 1/2", "HSE06": -21.0, "DD-PBE0": -21.0, "r²SCAN": -22.9, "PBEsol": -23.7}], "agreement": {"margin": 1.0, "all methods": {"on_each_member's_sign": {"agree": 5, "disagree": 0}, "on_each_pair's_order": {"agree": 7, "disagree": 2, "too_close_to_tell": 1}}, "DD-PBE0 against HSE06": {"on_each_member's_sign": {"agree": 5, "disagree": 0}, "on_each_pair's_order": {"agree": 7, "disagree": 0, "too_close_to_tell": 3}, "mean_difference": -0.04, "mean_absolute_difference_as_percent_of_the_mean_size": 0.4, "mean_absolute_difference_in_changes_between_members_as_percent_of_their_mean_size": 3.2}, "r²SCAN against HSE06": {"on_each_member's_sign": {"agree": 5, "disagree": 0}, "on_each_pair's_order": {"agree": 7, "disagree": 0, "too_close_to_tell": 3}, "mean_difference": -2.34, "mean_absolute_difference_as_percent_of_the_mean_size": 12.8, "mean_absolute_difference_in_changes_between_members_as_percent_of_their_mean_size": 17.5}, "PBEsol against HSE06": {"on_each_member's_sign": {"agree": 5, "disagree": 0}, "on_each_pair's_order": {"agree": 7, "disagree": 0, "too_close_to_tell": 3}, "mean_difference": -1.72, "mean_absolute_difference_as_percent_of_the_mean_size": 9.4, "mean_absolute_difference_in_changes_between_members_as_percent_of_their_mean_size": 30.9}}}, {"quantity": "the principal hyperfine coupling of ⁶⁷Zn, for the shell and along the axis where it's largest in HSE06, in MHz", "methods_and_checks": ["These are calculated by DFT in VASP, in HSE06, a dielectric-dependent PBE0, r²SCAN and PBEsol, all at HSE06's static structure, with no spin–orbit coupling. Even in the hybrids, a small isotropic part can be off by tens of per cent or more for that reason, as each record's tests on radicals show. Each cell has one k-point. For the same spin density a coupling goes as 1/S. Against measured couplings, HSE06's median error in size was 7% for nuclei other than transition-metal guests' own, which passed our check, and 39% for those, which missed it: d³ and d⁵ ions were too small, and the d⁷ and d⁸ ions of Co, Ni and Cu too large."], "members": [{"member": "Ag_Zn, S = 1/2", "HSE06": -23.4, "DD-PBE0": -23.2, "r²SCAN": -24.7, "PBEsol": -19.8}, {"member": "Cu_Zn, S = 1/2", "note": "the PAW file's error in its metal's a is large", "HSE06": -7.03, "DD-PBE0": -6.97, "r²SCAN": -9.65, "PBEsol": -7.43}, {"member": "Li_Zn, S = 1/2", "HSE06": -30.3, "DD-PBE0": -30.0, "r²SCAN": -34.2, "PBEsol": -30.4}, {"member": "N_O, S = 1/2", "HSE06": -122.0, "DD-PBE0": -119.0, "r²SCAN": -97.3, "PBEsol": -62.4}, {"member": "Na_Zn, S = 1/2", "HSE06": -31.8, "DD-PBE0": -31.5, "r²SCAN": -35.5, "PBEsol": -31.8}], "agreement": {"margin": 1.0, "all methods": {"on_each_member's_sign": {"agree": 5, "disagree": 0}, "on_each_pair's_order": {"agree": 10, "disagree": 0}}, "DD-PBE0 against HSE06": {"on_each_member's_sign": {"agree": 5, "disagree": 0}, "on_each_pair's_order": {"agree": 10, "disagree": 0}, "mean_difference": 0.772, "mean_absolute_difference_as_percent_of_the_mean_size": 1.8, "mean_absolute_difference_in_changes_between_members_as_percent_of_their_mean_size": 2.5}, "r²SCAN against HSE06": {"on_each_member's_sign": {"agree": 5, "disagree": 0}, "on_each_pair's_order": {"agree": 10, "disagree": 0}, "mean_difference": 2.64, "mean_absolute_difference_as_percent_of_the_mean_size": 16.9, "mean_absolute_difference_in_changes_between_members_as_percent_of_their_mean_size": 25.0}, "PBEsol against HSE06": {"on_each_member's_sign": {"agree": 5, "disagree": 0}, "on_each_pair's_order": {"agree": 10, "disagree": 0}, "mean_difference": 12.5, "mean_absolute_difference_as_percent_of_the_mean_size": 29.7, "mean_absolute_difference_in_changes_between_members_as_percent_of_their_mean_size": 51.9}}}]}